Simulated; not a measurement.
{"series": "Wet etching by HO₂⁻, as an oxidant, with 3 further water molecules: Ge(OH)–SiH₃, with SiH₃ or GeH₃ on the centre", "what_changes": "the number of GeH₃ groups on the centre", "about": "These values are gathered from the members' own records, and the series may have further members that aren't given here. A pair of members is compared in the methods that have both. The methods disagree on it if two put it in opposite orders, each by more than any stated margin, and it's otherwise too close to tell if one is within that margin. Signs are counted likewise. A percentage is null where the mean size is within the margin. Agreement between methods doesn't show that they're right.", "quantities": [{"quantity": "the free-energy barrier at 25 °C, in kJ/mol, as the largest rise from the separate reactants, their complex or an intermediate", "methods_and_checks": ["Each cluster is a free molecule, whose name gives the bond that breaks after a dash, or as atoms 1 and 2 of its SMILES, and one step's rate isn't a film's etch rate. The functionals' values are def2-TZVPD single points by PySCF 2.15.1, in SMD water unless another continuum is named, on B3LYP-D4's structures, which a learned potential proposed, and with B3LYP-D4's vibrations. Any CCSD(T) is Psi4 1.11's DLPNO, with MP2's correction to the basis limit and ωB97M-V's solvation. The separate reactants are the cluster alone, and the etchant with its waters, each at 1 mol/L but for water, which is pure. Every method's barrier is along the path whose top is the lowest found by ωB97M-V, though it may start from a minimum beside that path, and every method's highest free energy is on that same path, which needn't be the lowest by the other methods. These calculations missed their check against measurements. ωB97M-V's barriers are 13 kJ/mol (17%) off on average for molecules in water, and order 49 of 53 clearly different pairs rightly, but its differences are about as far off as the measured ones are large. Against films' etch rates it's 27 kJ/mol (30%) off for Si, Ge and their compounds, and 44 (54%) too low for metals' oxides. It orders only 24 of 35 clear pairs of films rightly, and wrongly makes nitride faster than silica in dilute HF, and Ge slower than Si in H₂O₂.", "In our oxidations by peroxides, ωB97M-V is on average 14 kJ/mol (about 12% of the barrier) above CCSD(T) at 100 highest saddles whose O–O is over 1.7 Å, by up to 49, but on average level with it at 292 shorter ones. So a barrier with a long O–O is probably too high, and its choice between two mechanisms with unlike O–O lengths is unreliable.", "The products' complex is the lowest oxidised form that was found, which may lie further steps beyond the last saddle."], "members": [{"member": "Ge(SiH₃)₂(OH)–SiH₃", "note": "Oxidation in several steps.", "ωB97M-V": 43.8, "r²SCAN-D4": 33.3, "ωB97M-V in C-PCM": 40.7}, {"member": "Ge(GeH₃)(SiH₃)(OH)–SiH₃", "note": "Oxidation in several steps.", "ωB97M-V": 45.3, "r²SCAN-D4": 32.5}, {"member": "Ge(GeH₃)₂(OH)–SiH₃", "note": "Oxidation in several steps. Its record lists a doubt.", "ωB97M-V": 41.6, "PBE0-D3(BJ)": 40.7, "r²SCAN-D4": 35.3, "LC-ωPBE-D3(BJ)": 69.4, "ωB97M-V in C-PCM": 40.2}]}, {"quantity": "the path's highest free energy above the separate reactants at 25 °C, in kJ/mol", "methods_and_checks": ["Each cluster is a free molecule, whose name gives the bond that breaks after a dash, or as atoms 1 and 2 of its SMILES, and one step's rate isn't a film's etch rate. The functionals' values are def2-TZVPD single points by PySCF 2.15.1, in SMD water unless another continuum is named, on B3LYP-D4's structures, which a learned potential proposed, and with B3LYP-D4's vibrations. Any CCSD(T) is Psi4 1.11's DLPNO, with MP2's correction to the basis limit and ωB97M-V's solvation. The separate reactants are the cluster alone, and the etchant with its waters, each at 1 mol/L but for water, which is pure. Every method's barrier is along the path whose top is the lowest found by ωB97M-V, though it may start from a minimum beside that path, and every method's highest free energy is on that same path, which needn't be the lowest by the other methods. These calculations missed their check against measurements. ωB97M-V's barriers are 13 kJ/mol (17%) off on average for molecules in water, and order 49 of 53 clearly different pairs rightly, but its differences are about as far off as the measured ones are large. Against films' etch rates it's 27 kJ/mol (30%) off for Si, Ge and their compounds, and 44 (54%) too low for metals' oxides. It orders only 24 of 35 clear pairs of films rightly, and wrongly makes nitride faster than silica in dilute HF, and Ge slower than Si in H₂O₂.", "In our oxidations by peroxides, ωB97M-V is on average 14 kJ/mol (about 12% of the barrier) above CCSD(T) at 100 highest saddles whose O–O is over 1.7 Å, by up to 49, but on average level with it at 292 shorter ones. So a barrier with a long O–O is probably too high, and its choice between two mechanisms with unlike O–O lengths is unreliable.", "The products' complex is the lowest oxidised form that was found, which may lie further steps beyond the last saddle."], "members": [{"member": "Ge(SiH₃)₂(OH)–SiH₃", "ωB97M-V": 43.8, "r²SCAN-D4": 33.3, "ωB97M-V in C-PCM": 38.7}, {"member": "Ge(GeH₃)(SiH₃)(OH)–SiH₃", "ωB97M-V": 44.9, "r²SCAN-D4": 32.5, "ωB97M-V in C-PCM": 38.3}, {"member": "Ge(GeH₃)₂(OH)–SiH₃", "ωB97M-V": 41.6, "PBE0-D3(BJ)": 40.7, "r²SCAN-D4": 35.3, "LC-ωPBE-D3(BJ)": 69.4, "ωB97M-V in C-PCM": 40.2}]}]}